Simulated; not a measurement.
{"subject": "Diffusion of Si along the Σ5 (310)[001] symmetric tilt boundary of Al (fcc)", "series": ["Solutes and the host's own atoms diffusing along the Σ5 (310)[001] symmetric tilt boundary of Al (fcc), in which the moving element changes", "Diffusion of Si along grain boundaries of Al (fcc), in which the boundary changes", "Diffusion of Si along the Σ5 (310)[001] symmetric tilt boundary of metals, in which the host changes"], "method": "Plane-wave PAW r²SCAN, at a cutoff of 300 eV, with no spin–orbit coupling, zero-point energy, tunnelling or entropy. The periodic cell has 176 sites and one defect, 10.2 Å from its images. Its size is fixed, as are the atoms at its second boundary, 14.3 Å away. The perfect crystal's cell has 108 sites, and meshes that are about as dense. A learned potential proposed the defect's forms and the hops between them, some of several atoms at once, within about 4.5 Å of the boundary. An optimiser of ours then relaxed on r²SCAN's forces the forms that might be lowest, and the forms and saddles of the lowest routes, aiming at 0.03 eV/Å, on 4 k-points and with a Gaussian smearing of 0.25 eV. Those runs had no spin. It passed by those of the host's hops that the potential, corrected by the case's DFT results, put about 0.3 eV or more under their route's top. Hops in which atoms pass from site to site in a ring round the cell were left out. Each relaxed hop was traced from end to end, in steps that move no atom by more than about 1 Å, so a short one may have no points but its ends and its top. No frequencies were calculated. Each energy is a single point on 19 k-points, with a search for lower electronic states, extrapolated from a smearing of 0.15 eV. There the program solves a few k-points and interpolates to the rest, and the search's trials take a coarser mesh. The other methods are such single points on r²SCAN's deciding structures, on 19 k-points, scaled to their own volume of Al: PBEsol (300 eV, lengths × 1.0048) and RPBE (300 eV, lengths × 1.0177). Lengths, charges and moments are r²SCAN's. A route is a chain of hops that carries Si on without end, at least partly along the named direction, and its migration barrier is its highest point over that defect's lowest form. A guest and its vacancy or extra atom travel together, within about half the cell's width, so routes on which they part are left out. Each activation energy counts from the lowest state in its own cell, so where the boundary binds the mover it can have a higher one than the crystal and still carry more. An activation energy adds the cost of forming that defect from the lowest state of Si in the same cell, with the host's atoms taken from or given to the perfect crystal.", "known_errors": "In random cases without a gap, a second search, twice as hard and on another potential, changed the easiest direction's value by 0.03 eV on average (2% of the mean value), and by over 0.1 eV in 4 of 32, and the other direction's by 0.02 eV on average (1% of the mean value), and by over 0.1 eV in 3 of 32. In tests, mostly of metals' grain boundaries, a new search in a cell of about twice the area changed the easiest direction's value by 0.15 eV on average (8% of the mean value), and by over 0.1 eV in 7 of 12, and the other direction's by 0.13 eV on average (6% of the mean value), and by over 0.1 eV in 3 of 11. One ordered boundary or interface at 0 K isn't a real one, which is more disordered and has many routes.", "lab_check": "This sort missed its lab check, of activation energies in metals. Differences between guests in one metal were off by 0.41 eV, or 148% of their measured size. Differences between metals' self-diffusion were off by 0.50 eV, or 54% of their measured size. Most guests' measurements are of the triple product, which includes segregation, and were compared with the route's top over the guest in the perfect crystal. The median of three of our higher-energy boundaries stood for a polycrystal. Each was taken in its easiest direction, though a real polycrystal needs the harder ones too.", "clean_boundary": {"method": "r²SCAN", "crystal": "fcc", "sigma": 5, "disorientation_deg": 36.87, "energy_J_m2": 0.631, "excess_volume_A": 0.43, "work_of_separation_J_m2": 1.7, "roomiest_hole_radius_A": 2.3, "roomiest_hole_radius_in_the_bulk_A": 2.0, "repeat_in_coincidence_cells": 1, "found_by": "A search of 11,416 trials on interatomic potentials, ranked by the learned PET-MAD, varied the grains' slide, the boundary's number of atoms and its repeat, at the crystal's composition. r²SCAN relaxed the lowest candidates, and this is the lowest of those that ended soundly, or the simplest that ties with it."}, "in_the_perfect_crystal": [{"defect": "Si on a site", "searched": {"PET-MAD": {"starts": 5, "forms": 1}, "r²SCAN": {"forms": 1}}, "forms": [{"form": "A", "Si": {"neighbours_A": {"Al": [2.8, 2.8, 2.81, 2.81, 2.81, 2.81, 2.81, 2.81, 2.81, 2.81, 2.81, 2.81]}, "next_atom_beyond_those_A": 3.98, "Voronoi_volume_A3": 15.7, "from_the_nearest_Al_site_A": 0.01}, "over_the_lowest_form_eV": {"r²SCAN": 0.0}}], "lowest_form_over_the_lowest_state_of_Si_here_eV": {"r²SCAN": 0.0, "PBEsol": 0.0, "RPBE": 0.0}}, {"defect": "Si in place of Al, with one Al vacancy", "searched": {"PET-MAD": {"starts": 20, "forms": 6, "paths": 12}, "r²SCAN": {"forms": 5, "paths": 2, "further_tops_looked_at": 1}}, "forms": [{"form": "A", "Si": {"neighbours_A": {"Al": [2.75, 2.75, 2.75, 2.76, 2.81, 2.82, 2.83, 2.83, 2.83, 2.83, 2.83]}, "next_atom_beyond_those_A": 3.94, "Voronoi_volume_A3": 16.6, "from_the_nearest_Al_site_A": 0.04}, "emptiest_Al_site_before_it_was_emptied": {"neighbours_A": {"Al": [2.82, 2.82, 2.82, 2.82, 2.82, 2.82, 2.82, 2.82, 2.82, 2.82, 2.82, 2.82]}, "next_atom_beyond_those_A": 3.99, "Voronoi_volume_A3": 15.9}, "nearest_atom_to_that_site_now_A": 2.75, "Si_to_that_A": 2.79, "over_the_lowest_form_eV": {"r²SCAN": 0.0}}, {"form": "B", "Si": {"neighbours_A": {"Al": [2.79, 2.8, 2.81, 2.81, 2.81, 2.81, 2.81, 2.81, 2.81, 2.82, 2.83, 2.83]}, "next_atom_beyond_those_A": 3.98, "Voronoi_volume_A3": 15.7, "from_the_nearest_Al_site_A": 0.01}, "emptiest_Al_site_before_it_was_emptied": {"neighbours_A": {"Al": [2.82, 2.82, 2.82, 2.82, 2.82, 2.82, 2.82, 2.82, 2.82, 2.82, 2.82, 2.82]}, "next_atom_beyond_those_A": 3.99, "Voronoi_volume_A3": 15.9}, "nearest_atom_to_that_site_now_A": 2.78, "Si_to_that_A": 4.9, "over_the_lowest_form_eV": {"r²SCAN": 0.08}}, {"form": "C", "Si": {"neighbours_A": {"Al": [2.8, 2.8, 2.8, 2.8, 2.8, 2.81, 2.81, 2.81, 2.81, 2.82, 2.82, 2.82]}, "next_atom_beyond_those_A": 3.97, "Voronoi_volume_A3": 15.7, "from_the_nearest_Al_site_A": 0.01}, "emptiest_Al_site_before_it_was_emptied": {"neighbours_A": {"Al": [2.82, 2.82, 2.82, 2.82, 2.82, 2.82, 2.82, 2.82, 2.82, 2.82, 2.82, 2.82]}, "next_atom_beyond_those_A": 3.99, "Voronoi_volume_A3": 15.9}, "nearest_atom_to_that_site_now_A": 2.78, "Si_to_that_A": 4.01, "over_the_lowest_form_eV": {"r²SCAN": 0.09}}], "lowest_form_over_the_lowest_state_of_Si_here_eV": {"r²SCAN": 0.66, "PBEsol": 0.71, "RPBE": 0.59}, "main_hops": [{"hop": 1, "between_forms": ["A", "A"], "atoms_that_move_A": [["Si", 2.75]], "Si_at_the_top": {"neighbours_A": {"Al": [2.52, 2.52, 2.53, 2.53, 3.04, 3.05, 3.06, 3.07]}, "next_atom_beyond_those_A": 3.71, "Voronoi_volume_A3": 19.4}, "top_over_its_two_ends_eV": {"r²SCAN": [0.63, 0.63]}, "top_over_the_lowest_form_eV": {"r²SCAN": 0.63}}, {"hop": 2, "between_forms": ["A", "A"], "atoms_that_move_A": [["Al", 2.69]], "Al_at_the_top": {"neighbours_A": {"Si": [2.52], "Al": [2.58, 2.59, 2.63, 3.01, 3.02, 3.12, 3.12]}, "next_atom_beyond_those_A": 3.61, "Voronoi_volume_A3": 19.9}, "top_over_its_two_ends_eV": {"r²SCAN": [0.69, 0.69]}, "top_over_the_lowest_form_eV": {"r²SCAN": 0.69}}], "lowest_route_in_any_direction": {"hops_in_a_repeat": 4, "repeat_A": 2.83, "highest_hop": 2, "migration_barrier_eV": {"r²SCAN": 0.69, "PBEsol": 0.57, "RPBE": 0.52}}}, {"defect": "Si as an interstitial, or on a site beside an interstitial Al atom", "not_calculated": "The learned potential put this defect's forms, and any routes that it found, over 1 eV above another's."}], "at_the_boundary": [{"defect": "Si on a site", "searched": {"PET-MAD": {"starts": 24, "forms": 8}, "r²SCAN": {"forms": 4}}, "forms": [{"form": "A", "Si": {"height_A": 1.36, "neighbours_A": {"Al": [2.53, 2.67, 2.67, 2.67, 2.7, 2.78, 2.78, 2.8, 3.04, 3.05]}, "next_atom_beyond_those_A": 3.79, "Voronoi_volume_A3": 16.3, "from_the_nearest_Al_site_A": 0.08}, "over_the_lowest_form_eV": {"r²SCAN": 0.0}}, {"form": "B", "Si": {"height_A": 0.0, "neighbours_A": {"Al": [2.68, 2.69, 2.69, 2.7, 2.72, 2.72, 2.75, 2.77, 2.86, 2.86]}, "next_atom_beyond_those_A": 3.87, "Voronoi_volume_A3": 15.7, "from_the_nearest_Al_site_A": 0.05}, "over_the_lowest_form_eV": {"r²SCAN": 0.02}}], "lowest_form_over_the_lowest_state_of_Si_here_eV": {"r²SCAN": 0.0, "PBEsol": 0.0, "RPBE": 0.0}}, {"defect": "Si in place of Al, with one Al vacancy", "searched": {"PET-MAD": {"starts": 175, "forms": 195, "paths": 897}, "r²SCAN": {"forms": 21, "paths": 14, "further_tops_looked_at": 24}}, "forms": [{"form": "A", "Si": {"height_A": 0.01, "neighbours_A": {"Al": [2.65, 2.65, 2.67, 2.68, 2.68, 2.68, 2.68, 2.84, 2.85]}, "next_atom_beyond_those_A": 3.79, "Voronoi_volume_A3": 16.0, "from_the_nearest_Al_site_A": 0.02}, "emptiest_Al_site_before_it_was_emptied": {"height_A": 1.29, "neighbours_A": {"Al": [2.57, 2.71, 2.73, 2.73, 2.77, 2.79, 2.83, 2.83, 2.97, 2.97]}, "next_atom_beyond_those_A": 3.87, "Voronoi_volume_A3": 16.9}, "nearest_atom_to_that_site_now_A": 2.22, "Si_to_that_A": 2.79, "over_the_lowest_form_eV": {"r²SCAN": 0.0}}, {"form": "B", "Si": {"height_A": 1.37, "neighbours_A": {"Al": [2.54, 2.65, 2.67, 2.69, 2.69, 2.75, 2.79, 2.81, 3.0]}, "next_atom_beyond_those_A": 3.79, "Voronoi_volume_A3": 17.9, "from_the_nearest_Al_site_A": 0.09}, "emptiest_Al_site_before_it_was_emptied": {"height_A": 0.0, "neighbours_A": {"Al": [2.87, 2.87, 2.97, 2.97, 2.97, 2.97, 3.15, 3.15, 3.18, 3.18, 3.18, 3.18, 3.25, 3.25]}, "next_atom_beyond_those_A": 3.99, "Voronoi_volume_A3": 19.9}, "nearest_atom_to_that_site_now_A": 2.83, "Si_to_that_A": 3.04, "over_the_lowest_form_eV": {"r²SCAN": 0.04}}, {"form": "C", "Si": {"height_A": 0.0, "neighbours_A": {"Al": [2.68, 2.68, 2.69, 2.69, 2.72, 2.74, 2.74, 2.74, 2.84]}, "next_atom_beyond_those_A": 3.86, "Voronoi_volume_A3": 17.7, "from_the_nearest_Al_site_A": 0.1}, "emptiest_Al_site_before_it_was_emptied": {"height_A": 0.0, "neighbours_A": {"Al": [2.87, 2.87, 2.97, 2.97, 2.97, 2.97, 3.15, 3.15, 3.18, 3.18, 3.18, 3.18, 3.25, 3.25]}, "next_atom_beyond_those_A": 3.99, "Voronoi_volume_A3": 19.9}, "nearest_atom_to_that_site_now_A": 2.85, "Si_to_that_A": 2.96, "over_the_lowest_form_eV": {"r²SCAN": 0.07}}, {"form": "D", "Si": {"height_A": 1.37, "neighbours_A": {"Al": [2.53, 2.63, 2.64, 2.64, 2.66, 2.77, 2.78, 3.01, 3.04]}, "next_atom_beyond_those_A": 3.75, "Voronoi_volume_A3": 17.4, "from_the_nearest_Al_site_A": 0.1}, "emptiest_Al_site_before_it_was_emptied": {"height_A": 1.79, "neighbours_A": {"Al": [2.74, 2.74, 2.8, 2.81, 2.81, 2.83, 2.83, 2.85, 2.85, 2.85, 3.15]}, "next_atom_beyond_those_A": 3.59, "Voronoi_volume_A3": 17.2}, "nearest_atom_to_that_site_now_A": 2.58, "Si_to_that_A": 2.86, "over_the_lowest_form_eV": {"r²SCAN": 0.08}}, {"form": "E", "Si": {"height_A": 1.35, "neighbours_A": {"Al": [2.49, 2.63, 2.65, 2.66, 2.67, 2.71, 2.71, 3.01, 3.03]}, "next_atom_beyond_those_A": 3.77, "Voronoi_volume_A3": 16.4, "from_the_nearest_Al_site_A": 0.07}, "emptiest_Al_site_before_it_was_emptied": {"height_A": 0.0, "neighbours_A": {"Al": [2.73, 2.73, 2.74, 2.74, 2.74, 2.74, 2.79, 2.79, 2.87, 2.87]}, "next_atom_beyond_those_A": 3.9, "Voronoi_volume_A3": 16.3}, "nearest_atom_to_that_site_now_A": 2.52, "Si_to_that_A": 2.85, "over_the_lowest_form_eV": {"r²SCAN": 0.1}}, {"form": "F", "Si": {"height_A": 1.95, "neighbours_A": {"Al": [2.66, 2.68, 2.68, 2.7, 2.7, 2.73, 2.76, 2.81, 2.82]}, "next_atom_beyond_those_A": 3.41, "Voronoi_volume_A3": 17.3, "from_the_nearest_Al_site_A": 0.16}, "emptiest_Al_site_before_it_was_emptied": {"height_A": 1.29, "neighbours_A": {"Al": [2.57, 2.71, 2.73, 2.73, 2.77, 2.79, 2.83, 2.83, 2.97, 2.97]}, "next_atom_beyond_those_A": 3.87, "Voronoi_volume_A3": 16.9}, "nearest_atom_to_that_site_now_A": 2.26, "Si_to_that_A": 2.86, "over_the_lowest_form_eV": {"r²SCAN": 0.14}}, {"form": "G", "Si": {"height_A": 1.97, "neighbours_A": {"Al": [2.63, 2.64, 2.66, 2.71, 2.71, 2.73, 2.73, 2.77, 2.78]}, "next_atom_beyond_those_A": 3.45, "Voronoi_volume_A3": 16.4, "from_the_nearest_Al_site_A": 0.18}, "emptiest_Al_site_before_it_was_emptied": {"height_A": 3.03, "neighbours_A": {"Al": [2.73, 2.73, 2.8, 2.81, 2.81, 2.84, 2.84, 2.85, 2.85, 2.86, 2.86, 3.25]}, "next_atom_beyond_those_A": 3.95, "Voronoi_volume_A3": 16.3}, "nearest_atom_to_that_site_now_A": 2.35, "Si_to_that_A": 2.78, "over_the_lowest_form_eV": {"r²SCAN": 0.21}}, {"form": "H", "Si": {"height_A": 2.53, "neighbours_A": {"Al": [2.69, 2.71, 2.71, 2.73, 2.75, 2.75, 2.77, 2.79, 2.81, 2.82]}, "next_atom_beyond_those_A": 3.58, "Voronoi_volume_A3": 16.1, "from_the_nearest_Al_site_A": 0.17}, "emptiest_Al_site_before_it_was_emptied": {"height_A": 1.29, "neighbours_A": {"Al": [2.57, 2.71, 2.73, 2.73, 2.77, 2.79, 2.83, 2.83, 2.97, 2.97]}, "next_atom_beyond_those_A": 3.87, "Voronoi_volume_A3": 16.9}, "nearest_atom_to_that_site_now_A": 2.27, "Si_to_that_A": 4.58, "over_the_lowest_form_eV": {"r²SCAN": 0.26}}, {"form": "I", "Si": {"height_A": 2.48, "neighbours_A": {"Al": [2.65, 2.73, 2.74, 2.77, 2.77, 2.79, 2.79, 2.81, 2.83, 2.83]}, "next_atom_beyond_those_A": 3.47, "Voronoi_volume_A3": 16.8, "from_the_nearest_Al_site_A": 0.11}, "emptiest_Al_site_before_it_was_emptied": {"height_A": 0.0, "neighbours_A": {"Al": [2.87, 2.87, 2.97, 2.97, 2.97, 2.97, 3.15, 3.15, 3.18, 3.18, 3.18, 3.18, 3.25, 3.25]}, "next_atom_beyond_those_A": 3.99, "Voronoi_volume_A3": 19.9}, "nearest_atom_to_that_site_now_A": 2.79, "Si_to_that_A": 3.25, "over_the_lowest_form_eV": {"r²SCAN": 0.26}}], "lowest_form_over_the_lowest_state_of_Si_here_eV": {"r²SCAN": 0.47, "PBEsol": 0.5, "RPBE": 0.43}, "main_hops": [{"hop": 1, "between_forms": ["D", "F"], "atoms_that_move_A": [["Si", 2.88]], "Si_at_the_top": {"height_A": 1.35, "neighbours_A": {"Al": [2.56, 2.57, 2.66, 2.7, 2.74]}, "next_atom_beyond_those_A": 3.11, "Voronoi_volume_A3": 18.9}, "top_over_its_two_ends_eV": {"r²SCAN": [0.43, 0.37]}, "top_over_the_lowest_form_eV": {"r²SCAN": 0.51}}, {"hop": 2, "between_forms": ["G", "F"], "atoms_that_move_A": [["Al", 2.27]], "Al_at_the_top": {"height_A": 2.05, "neighbours_A": {"Si": [2.57], "Al": [2.6, 2.73, 2.73, 2.8]}, "next_atom_beyond_those_A": 3.16, "Voronoi_volume_A3": 20.2}, "top_over_its_two_ends_eV": {"r²SCAN": [0.32, 0.38]}, "top_over_the_lowest_form_eV": {"r²SCAN": 0.53}}, {"hop": 3, "between_forms": ["one that isn't listed", "I"], "atoms_that_move_A": [["Al", 2.75]], "Al_at_the_top": {"height_A": 0.07, "neighbours_A": {"Si": [2.62], "Al": [2.68, 2.79, 2.82, 2.84, 2.89, 2.99]}, "next_atom_beyond_those_A": 3.31, "Voronoi_volume_A3": 21.8}, "top_over_the_lowest_form_eV": {"r²SCAN": 0.62}}, {"hop": 4, "between_forms": ["one that isn't listed", "one that isn't listed"], "atoms_that_move_A": [["Si", 2.73]], "Si_at_the_top": {"height_A": 0.98, "neighbours_A": {"Al": [2.59, 2.6, 2.6, 2.6, 2.6]}, "next_atom_beyond_those_A": 3.22, "Voronoi_volume_A3": 19.8}, "top_over_the_lowest_form_eV": {"r²SCAN": 0.63}}, {"hop": 5, "between_forms": ["A", "E"], "atoms_that_move_A": [["Si", 2.84]], "Si_at_the_top": {"height_A": 0.75, "neighbours_A": {"Al": [2.43, 2.48, 2.49]}, "next_atom_beyond_those_A": 2.86, "Voronoi_volume_A3": 18.8}, "top_over_its_two_ends_eV": {"r²SCAN": [0.65, 0.56]}, "top_over_the_lowest_form_eV": {"r²SCAN": 0.65}}, {"hop": 6, "between_forms": ["H", "I"], "atoms_that_move_A": [["Al", 2.9]], "Al_at_the_top": {"height_A": 0.85, "neighbours_A": {"Al": [2.53, 2.59, 2.7, 2.79, 2.93, 2.94]}, "next_atom_beyond_those_A": 3.35, "Voronoi_volume_A3": 22.0}, "top_over_its_two_ends_eV": {"r²SCAN": [0.47, 0.47]}, "top_over_the_lowest_form_eV": {"r²SCAN": 0.73}}], "lowest_route_along_[001]": {"hops_in_a_repeat": 6, "repeat_A": {"[001]": 3.99, "[1-30]": 0.0}, "highest_hop": 2, "migration_barrier_eV": {"r²SCAN": 0.53, "PBEsol": 0.43, "RPBE": 0.4}}, "lowest_route_along_[1-30]": {"hops_in_a_repeat": 14, "repeat_A": {"[001]": 0.0, "[1-30]": 6.32}, "highest_hop": 6, "migration_barrier_eV": {"r²SCAN": 0.73, "PBEsol": 0.76, "RPBE": 0.65}}}, {"defect": "Si as an interstitial, or on a site beside an interstitial Al atom", "searched": {"PET-MAD": {"starts": 142, "forms": 53, "paths": 634}, "r²SCAN": {"forms": 8, "paths": 13, "further_tops_looked_at": 11}}, "forms": [{"form": "A", "Si": {"height_A": 0.02, "neighbours_A": {"Al": [2.48, 2.5, 2.56, 2.58, 2.58, 2.59, 2.59, 2.81, 2.81]}, "next_atom_beyond_those_A": 3.18, "Voronoi_volume_A3": 13.8, "from_the_nearest_Al_site_A": 2.27}, "over_the_lowest_form_eV": {"r²SCAN": 0.0}}, {"form": "B", "Si": {"height_A": 1.31, "neighbours_A": {"Al": [2.54, 2.57, 2.59, 2.61, 2.64, 2.8, 2.82, 2.84, 2.91]}, "next_atom_beyond_those_A": 3.41, "Voronoi_volume_A3": 16.1, "from_the_nearest_Al_site_A": 0.4}, "Al_atom_farthest_off_a_site": {"height_A": 0.25, "neighbours_A": {"Al": [2.55, 2.6, 2.63, 2.63, 2.66, 2.7, 2.8, 2.83, 2.9], "Si": [2.57]}, "next_atom_beyond_those_A": 3.44, "Voronoi_volume_A3": 14.6, "from_the_nearest_Al_site_A": 2.16}, "Si_to_that_A": 2.57, "host_atoms_well_off_their_sites": 1, "over_the_lowest_form_eV": {"r²SCAN": 0.2}}, {"form": "C", "Si": {"height_A": 1.94, "neighbours_A": {"Al": [2.64, 2.65, 2.71, 2.74, 2.75, 2.76, 2.78, 2.79, 2.8, 2.86]}, "next_atom_beyond_those_A": 3.46, "Voronoi_volume_A3": 16.1, "from_the_nearest_Al_site_A": 0.16}, "Al_atom_farthest_off_a_site": {"height_A": 0.15, "neighbours_A": {"Al": [2.55, 2.6, 2.62, 2.63, 2.65, 2.65, 2.66, 2.86, 2.9, 2.91, 3.32]}, "next_atom_beyond_those_A": 4.13, "Voronoi_volume_A3": 14.7, "from_the_nearest_Al_site_A": 2.18}, "Si_to_that_A": 4.64, "host_atoms_well_off_their_sites": 1, "over_the_lowest_form_eV": {"r²SCAN": 0.36}}, {"form": "D", "Si": {"height_A": 0.46, "neighbours_A": {"Al": [2.6, 2.62, 2.65, 2.66, 2.69, 2.73, 2.76, 2.79, 2.8, 3.12]}, "next_atom_beyond_those_A": 3.64, "Voronoi_volume_A3": 16.0, "from_the_nearest_Al_site_A": 1.67}, "host_atoms_well_off_their_sites": 3, "over_the_lowest_form_eV": {"r²SCAN": 0.63}}], "lowest_form_over_the_lowest_state_of_Si_here_eV": {"r²SCAN": 0.2, "PBEsol": 0.11, "RPBE": 0.12}, "main_hops": [{"hop": 1, "between_forms": ["A", "B"], "atoms_that_move_A": [["Si", 2.14], ["Al", 2.07]], "Si_at_the_top": {"height_A": 0.64, "neighbours_A": {"Al": [2.51, 2.51, 2.54, 2.57, 2.61, 2.72, 2.78, 3.07, 3.18, 3.25]}, "next_atom_beyond_those_A": 3.59, "Voronoi_volume_A3": 15.7}, "top_over_its_two_ends_eV": {"r²SCAN": [0.34, 0.14]}, "top_over_the_lowest_form_eV": {"r²SCAN": 0.34}}, {"hop": 2, "between_forms": ["B", "B"], "atoms_that_move_A": [["Al", 2.34], ["Al", 2.34]], "Al_at_the_top": {"height_A": 0.35, "neighbours_A": {"Si": [2.58], "Al": [2.59, 2.59, 2.72, 2.73, 2.76, 2.8, 2.81, 2.86]}, "next_atom_beyond_those_A": 3.16, "Voronoi_volume_A3": 15.9}, "top_over_its_two_ends_eV": {"r²SCAN": [0.19, 0.19]}, "top_over_the_lowest_form_eV": {"r²SCAN": 0.39}}, {"hop": 3, "between_forms": ["D", "A"], "atoms_that_move_A": [["Al", 1.59], ["Al", 1.56], ["Al", 1.24]], "Al_at_the_top": {"height_A": 2.11, "neighbours_A": {"Al": [2.61, 2.63, 2.64, 2.69, 2.75, 2.76, 2.83, 2.96, 2.97]}, "next_atom_beyond_those_A": 3.35, "Voronoi_volume_A3": 16.8}, "top_over_its_two_ends_eV": {"r²SCAN": [0.09, 0.72]}, "top_over_the_lowest_form_eV": {"r²SCAN": 0.72}}, {"hop": 4, "between_forms": ["D", "C"], "atoms_that_move_A": [["Si", 1.78], ["Al", 1.66], ["Al", 1.21]], "Si_at_the_top": {"height_A": 1.38, "neighbours_A": {"Al": [2.54, 2.57, 2.59, 2.6, 2.72, 2.82, 2.87, 3.04]}, "next_atom_beyond_those_A": 3.41, "Voronoi_volume_A3": 16.9}, "top_over_its_two_ends_eV": {"r²SCAN": [0.2, 0.46]}, "top_over_the_lowest_form_eV": {"r²SCAN": 0.83}}], "lowest_route_along_[001]": {"hops_in_a_repeat": 3, "repeat_A": {"[001]": 4.0, "[1-30]": 0.0}, "highest_hop": 2, "migration_barrier_eV": {"r²SCAN": 0.39, "PBEsol": 0.33, "RPBE": 0.3}}, "lowest_route_along_[1-30]": {"hops_in_a_repeat": 5, "repeat_A": {"[001]": 0.0, "[1-30]": 6.32}, "highest_hop": 4, "migration_barrier_eV": {"r²SCAN": 0.83, "PBEsol": 0.73, "RPBE": 0.65}}}], "result": {"in the perfect crystal": {"carried_in_r²SCAN_by": "Si in place of Al, with one Al vacancy", "activation_energy_eV": {"r²SCAN": 1.35, "PBEsol": 1.28, "RPBE": 1.11}}, "along [001]": {"carried_in_r²SCAN_by": "Si as an interstitial, or on a site beside an interstitial Al atom", "activation_energy_eV": {"r²SCAN": 0.6, "PBEsol": 0.44, "RPBE": 0.42}}, "along [1-30]": {"carried_in_r²SCAN_by": "Si as an interstitial, or on a site beside an interstitial Al atom", "activation_energy_eV": {"r²SCAN": 1.03, "PBEsol": 0.84, "RPBE": 0.76}}, "segregation_energy_eV_negative_if_bound": {"r²SCAN": -0.29, "PBEsol": -0.2, "RPBE": -0.21}, "easiest_top_over_the_lowest_state_in_the_perfect_crystal_eV": {"r²SCAN": 0.31, "PBEsol": 0.24, "RPBE": 0.21}, "easiest_direction_less_the_perfect_crystal_eV": {"r²SCAN": -0.75, "PBEsol": -0.84, "RPBE": -0.7}, "agreement": "The methods agree on the sign. In r²SCAN, PBEsol and RPBE the activation energy is lower along the boundary. They span 0.14 eV, or 17% of the largest.", "with_the_segregation_energy_counted": {"about": "That difference plus the segregation energy is the change in the activation energy of the flux of Si, while it's dilute and in equilibrium with the perfect crystal. A strongly bound one soon fills its sites, and then gains less.", "easiest_direction_less_the_perfect_crystal_eV": {"r²SCAN": -1.03, "PBEsol": -1.04, "RPBE": -0.9}, "agreement": "The methods agree on the sign. In r²SCAN, PBEsol and RPBE that flux has a lower activation energy along the boundary. They span 0.14 eV, or 13% of the largest."}, "log10_rates": {"about": "The common logarithm of (kT/h) exp(−E/kT), per second, with that activation energy as E. The prefactor is assumed, and entropies and correlation are left out, so it may be off by a few powers of ten.", "at_100_C": {"easiest direction": {"r²SCAN": 4.8, "PBEsol": 6.9, "RPBE": 7.2, "spread": 2.4}, "perfect crystal": {"r²SCAN": -5.3, "PBEsol": -4.4, "RPBE": -2.1, "spread": 3.2}}, "at_400_C": {"easiest direction": {"r²SCAN": 8.7, "PBEsol": 9.9, "RPBE": 10.0, "spread": 1.3}, "perfect crystal": {"r²SCAN": 3.0, "PBEsol": 3.6, "RPBE": 4.8, "spread": 1.8}}}}, "structures": {"of": "Si as an interstitial, or on a site beside an interstitial Al atom, at the boundary, relaxed in r²SCAN", "cell_A": [[7.9893, 6.3161, 0.0], [-7.9893, 6.3161, 0.0], [0.0, 0.0, 28.652]], "boundary_at_z_A": 14.33, "symbols": "Al Al Al Al Al Al Al Al Al Al Al Al Al Al Al Al Al Al Al Al Al Al Al Al Al Al Al Al Al Al Al Al Al Al Al Al Al Al Al Al Al Al Al Al Al Al Al Al Al Al Al Al Al Al Al Al Al Al Al Al Al Al Al Al Al Al Al Al Al Al Al Al Al Al Al Al Al Al Al Al Al Al Al Al Al Al Al Al Al Al Al Al Al Al Al Al Al Al Al Al Al Al Al Al Al Al Al Al Al Al Al Al Al Al Al Al Al Al Al Al Al Al Al Al Al Al Al Al Al Al Al Al Al Al Al Al Al Al Al Al Al Al Al Al Al Al Al Al Al Al Al Al Al Al Al Al Al Al Al Al Al Al Al Al Al Al Al Al Al Al Al Al Al Al Al Al Si", "lowest_form_A": [[-1.0, 7.19, 0.0], [-3.0, 9.24, 0.0], [-3.0, 11.72, 1.29], [-1.0, 9.78, 1.79], [-1.0, 9.78, 26.86], [-3.0, 11.72, 27.37], [3.0, 0.87, 0.0], [1.0, 2.93, 0.0], [1.0, 5.41, 1.29], [3.0, 3.46, 1.79], [3.0, 3.46, 26.86], [1.0, 5.41, 27.37], [3.0, 7.19, 0.0], [1.0, 9.24, 0.0], [1.0, 11.72, 1.29], [3.0, 9.78, 1.79], [3.0, 9.78, 26.86], [1.0, 11.72, 27.37], [6.99, 7.19, 0.0], [4.99, 9.24, 0.0], [4.99, 11.72, 1.29], [6.99, 9.78, 1.79], [6.99, 9.78, 26.86], [4.99, 11.72, 27.37], [-3.0, 7.89, 2.37], [-1.0, 12.34, 3.03], [-3.0, 10.41, 3.72], [-1.0, 8.52, 4.29], [-2.99, 6.64, 4.93], [-0.99, 11.06, 5.56], [-3.0, 9.16, 6.2], [-1.0, 7.26, 6.83], [-2.99, 11.69, 7.44], [-0.98, 9.78, 8.08], [-2.99, 7.88, 8.73], [-1.0, 12.31, 9.34], [-2.99, 10.45, 9.94], [-0.99, 8.52, 10.57], [-2.98, 6.62, 11.32], [-0.97, 11.06, 11.92], [-2.98, 9.28, 12.37], [-0.82, 7.2, 13.0], [-2.98, 11.78, 14.37], [-1.0, 9.7, 14.32], [-0.83, 7.2, 15.64], [-2.99, 9.25, 16.27], [-0.98, 11.05, 16.73], [-2.98, 6.61, 17.35], [-0.99, 8.53, 18.08], [-2.99, 10.44, 18.71], [-1.0, 12.31, 19.31], [-2.99, 7.88, 19.92], [-0.99, 9.78, 20.57], [-2.99, 11.69, 21.21], [-1.0, 7.26, 21.83], [-2.99, 9.16, 22.45], [-1.0, 11.06, 23.09], [-2.99, 6.64, 23.72], [-1.0, 8.52, 24.36], [-3.0, 10.41, 24.94], [-1.0, 12.34, 25.62], [-3.0, 7.89, 26.28], [1.0, 1.57, 2.37], [2.99, 6.02, 3.03], [1.0, 4.09, 3.71], [3.0, 2.21, 4.29], [1.0, 0.32, 4.94], [3.0, 4.74, 5.56], [1.0, 2.84, 6.2], [3.0, 0.94, 6.82], [1.0, 5.37, 7.46], [3.0, 3.47, 8.08], [1.0, 1.57, 8.71], [3.01, 6.0, 9.34], [1.0, 4.09, 10.0], [3.0, 2.21, 10.57], [0.98, 0.28, 11.2], [2.98, 4.74, 11.92], [1.0, 2.87, 12.5], [2.83, 0.87, 13.02], [1.01, 5.39, 14.33], [3.02, 3.38, 14.32], [2.86, 0.9, 15.65], [1.0, 2.87, 16.15], [2.99, 4.74, 16.73], [0.98, 0.29, 17.44], [3.0, 2.21, 18.08], [1.0, 4.09, 18.65], [3.01, 5.99, 19.31], [1.0, 1.57, 19.94], [2.99, 3.47, 20.57], [1.0, 5.36, 21.19], [3.0, 0.94, 21.83], [1.0, 2.84, 22.45], [2.99, 4.74, 23.09], [1.0, 0.32, 23.72], [3.0, 2.21, 24.36], [1.0, 4.09, 24.94], [3.0, 6.03, 25.62], [1.0, 1.57, 26.28], [1.0, 7.89, 2.37], [2.99, 12.34, 3.03], [1.0, 10.41, 3.71], [3.0, 8.53, 4.29], [1.0, 6.64, 4.94], [3.0, 11.06, 5.56], [1.0, 9.16, 6.2], [3.0, 7.26, 6.82], [1.01, 11.68, 7.47], [3.01, 9.78, 8.1], [1.01, 7.89, 8.71], [3.01, 12.3, 9.36], [1.01, 10.41, 10.0], [3.01, 8.53, 10.59], [1.04, 6.6, 11.2], [3.02, 11.05, 11.94], [1.01, 9.18, 12.5], [2.98, 7.2, 13.03], [1.0, 11.71, 14.38], [2.98, 9.64, 14.32], [2.98, 7.2, 15.62], [1.01, 9.19, 16.15], [3.02, 11.05, 16.7], [1.04, 6.6, 17.45], [3.01, 8.53, 18.06], [1.01, 10.41, 18.65], [3.01, 12.3, 19.29], [1.01, 7.89, 19.94], [3.0, 9.79, 20.56], [1.0, 11.68, 21.18], [3.0, 7.26, 21.83], [1.0, 9.16, 22.46], [3.0, 11.06, 23.09], [1.0, 6.64, 23.71], [3.0, 8.52, 24.36], [1.0, 10.41, 24.94], [3.0, 12.34, 25.62], [1.0, 7.89, 26.28], [4.99, 7.89, 2.37], [6.99, 12.34, 3.03], [5.0, 10.41, 3.72], [6.99, 8.53, 4.29], [4.99, 6.64, 4.93], [6.99, 11.06, 5.56], [5.0, 9.16, 6.21], [7.0, 7.26, 6.82], [5.0, 11.68, 7.47], [6.99, 9.79, 8.09], [5.0, 7.88, 8.73], [6.99, 12.3, 9.36], [5.0, 10.42, 10.02], [6.99, 8.53, 10.59], [5.0, 6.59, 11.28], [6.99, 11.05, 11.94], [5.0, 9.13, 12.53], [7.03, 7.19, 13.04], [5.0, 11.48, 14.39], [7.03, 9.64, 14.32], [7.02, 7.2, 15.62], [5.0, 9.12, 16.14], [6.99, 11.05, 16.7], [5.0, 6.59, 17.37], [6.99, 8.53, 18.06], [5.0, 10.42, 18.63], [6.99, 12.3, 19.29], [5.0, 7.88, 19.92], [6.99, 9.79, 20.56], [5.0, 11.68, 21.19], [6.99, 7.26, 21.83], [5.0, 9.15, 22.44], [6.99, 11.06, 23.09], [5.0, 6.64, 23.73], [6.99, 8.52, 24.36], [5.0, 10.41, 24.94], [6.99, 12.34, 25.62], [4.99, 7.88, 26.28], [-2.98, 7.72, 14.31]], "top_of_the_easiest_route_A": [[-1.0, 7.19, 0.0], [-3.0, 9.24, 0.0], [-3.0, 11.72, 1.29], [-1.0, 9.78, 1.79], [-1.0, 9.78, 26.86], [-3.0, 11.72, 27.37], [3.0, 0.87, 0.0], [1.0, 2.93, 0.0], [1.0, 5.41, 1.29], [3.0, 3.46, 1.79], [3.0, 3.46, 26.86], [1.0, 5.41, 27.37], [3.0, 7.19, 0.0], [1.0, 9.24, 0.0], [1.0, 11.72, 1.29], [3.0, 9.78, 1.79], [3.0, 9.78, 26.86], [1.0, 11.72, 27.37], [6.99, 7.19, 0.0], [4.99, 9.24, 0.0], [4.99, 11.72, 1.29], [6.99, 9.78, 1.79], [6.99, 9.78, 26.86], [4.99, 11.72, 27.37], [-3.0, 7.88, 2.37], [-1.0, 12.32, 3.03], [-2.99, 10.38, 3.71], [-0.99, 8.49, 4.28], [-2.99, 6.59, 4.93], [-0.98, 11.01, 5.56], [-2.98, 9.1, 6.19], [-0.98, 7.19, 6.81], [-2.97, 11.61, 7.45], [-0.97, 9.71, 8.06], [-2.97, 7.79, 8.7], [-0.97, 12.21, 9.36], [-2.96, 10.31, 9.98], [-0.97, 8.42, 10.52], [-2.99, 6.47, 11.22], [-0.96, 10.92, 11.94], [-2.92, 9.04, 12.44], [-3.02, 11.83, 14.51], [-1.03, 9.74, 14.4], [0.09, 7.26, 15.05], [-3.02, 9.41, 16.3], [-0.99, 11.16, 16.76], [-3.01, 6.78, 17.38], [-0.99, 8.62, 18.04], [-3.01, 10.55, 18.73], [-1.01, 12.41, 19.31], [-3.0, 7.98, 19.93], [-1.0, 9.86, 20.56], [-3.0, 11.76, 21.21], [-1.0, 7.32, 21.82], [-3.0, 9.22, 22.45], [-1.0, 11.11, 23.09], [-3.0, 6.68, 23.71], [-1.0, 8.56, 24.36], [-3.0, 10.44, 24.94], [-1.0, 12.36, 25.63], [-3.0, 7.9, 26.28], [1.0, 1.56, 2.37], [3.0, 6.0, 3.04], [1.01, 4.06, 3.71], [3.0, 2.17, 4.28], [1.01, 0.27, 4.93], [3.01, 4.69, 5.56], [1.01, 2.78, 6.2], [3.01, 0.87, 6.81], [1.02, 5.28, 7.45], [3.02, 3.38, 8.08], [1.03, 1.47, 8.72], [3.03, 5.89, 9.34], [1.04, 3.98, 9.99], [3.04, 2.09, 10.58], [1.03, 0.16, 11.27], [3.06, 4.61, 11.9], [1.06, 2.68, 12.49], [3.04, 0.76, 13.06], [1.14, 5.1, 13.95], [3.14, 3.31, 14.31], [2.85, 1.0, 15.68], [0.99, 2.98, 16.12], [2.95, 4.84, 16.73], [0.97, 0.38, 17.45], [2.96, 2.33, 18.1], [0.96, 4.21, 18.62], [3.0, 6.08, 19.31], [0.99, 1.66, 19.94], [2.97, 3.55, 20.58], [0.99, 5.44, 21.18], [2.99, 1.01, 21.82], [0.99, 2.9, 22.45], [2.99, 4.8, 23.09], [1.0, 0.37, 23.72], [3.0, 2.24, 24.36], [1.0, 4.12, 24.94], [2.99, 6.05, 25.63], [1.0, 1.58, 26.28], [1.0, 7.88, 2.37], [3.0, 12.32, 3.03], [1.01, 10.38, 3.71], [3.01, 8.49, 4.28], [1.01, 6.59, 4.93], [3.01, 11.0, 5.56], [1.01, 9.09, 6.19], [3.02, 7.19, 6.82], [1.02, 11.6, 7.46], [3.01, 9.69, 8.09], [1.02, 7.79, 8.7], [3.01, 12.2, 9.34], [1.01, 10.3, 10.01], [3.0, 8.41, 10.59], [1.08, 6.47, 11.21], [2.99, 10.92, 11.9], [0.96, 8.99, 12.55], [3.03, 7.1, 13.04], [1.02, 11.76, 14.43], [2.94, 9.62, 14.3], [2.94, 7.29, 15.64], [1.03, 9.39, 16.22], [3.03, 11.16, 16.71], [1.01, 6.74, 17.5], [3.02, 8.64, 18.08], [1.01, 10.52, 18.7], [3.01, 12.4, 19.29], [1.0, 7.98, 19.95], [3.01, 9.87, 20.56], [1.0, 11.76, 21.19], [2.99, 7.33, 21.83], [1.0, 9.22, 22.46], [3.0, 11.11, 23.09], [1.0, 6.68, 23.72], [2.99, 8.56, 24.36], [1.0, 10.44, 24.94], [3.0, 12.36, 25.62], [1.0, 7.9, 26.28], [5.0, 7.88, 2.37], [6.99, 12.32, 3.04], [5.0, 10.38, 3.71], [7.0, 8.49, 4.29], [5.0, 6.59, 4.93], [7.01, 11.0, 5.56], [5.01, 9.09, 6.2], [7.01, 7.19, 6.83], [5.01, 11.6, 7.45], [7.01, 9.69, 8.09], [5.01, 7.78, 8.73], [7.02, 12.2, 9.33], [5.01, 10.3, 9.98], [7.02, 8.41, 10.59], [5.03, 6.47, 11.27], [7.03, 10.92, 11.86], [5.01, 8.98, 12.46], [7.02, 7.08, 13.05], [4.97, 11.31, 13.93], [7.04, 9.6, 14.27], [7.02, 7.28, 15.64], [5.0, 9.26, 16.1], [6.98, 11.35, 16.48], [4.99, 6.69, 17.38], [6.98, 8.66, 18.03], [5.02, 10.54, 18.59], [6.97, 12.4, 19.26], [5.0, 7.98, 19.92], [6.98, 9.87, 20.55], [5.0, 11.76, 21.17], [6.99, 7.33, 21.83], [4.99, 9.22, 22.44], [6.98, 11.11, 23.08], [4.99, 6.68, 23.73], [6.99, 8.56, 24.37], [4.99, 10.44, 24.94], [6.99, 12.36, 25.62], [4.99, 7.9, 26.28], [-2.6, 7.44, 14.67], [-0.94, 7.05, 12.74]]}, "run_times": ["search for forms and paths on the learned potential PET-MAD, 23 runs (107 to 177 atoms): 2 to 882 s each on 8 vCPUs (AMD EPYC, Intel Xeon).", "search for forms and paths on the learned potential PET-MAD, 2 runs (175 to 177 atoms): 6,690 to 9,751 s each on 16 vCPUs (AMD EPYC).", "r²SCAN relaxations of forms, paths and saddles in the DFT code, 56 runs (107 to 177 atoms): 48 to 1,608 s each on 8 vCPUs (AMD EPYC, Intel Xeon).", "r²SCAN single point, with a search for lower electronic states, in the DFT code, 10 runs (176 to 177 atoms): 16 to 25 s each on one H100.", "PBEsol stresses of the perfect crystal, for its lattice, in the DFT code (1 atoms): 4 s on 16 vCPUs (AMD EPYC).", "PBEsol single point, with a search for lower electronic states, in the DFT code, 6 runs (176 to 177 atoms): 14 to 19 s each on one H100.", "RPBE stresses of the perfect crystal, for its lattice, in the DFT code (1 atoms): 4 s on 16 vCPUs (AMD EPYC).", "RPBE single point, with a search for lower electronic states, in the DFT code, 6 runs (176 to 177 atoms): 13 to 23 s each on one H100.", "r²SCAN single point, with a search for lower electronic states, in the DFT code, 15 runs (175 atoms): 119 to 399 s each on 16 vCPUs (AMD EPYC, Intel Xeon).", "PBEsol single point, with a search for lower electronic states, in the DFT code, 5 runs (175 atoms): 88 to 313 s each on 16 vCPUs (AMD EPYC, Intel Xeon).", "RPBE single point, with a search for lower electronic states, in the DFT code, 5 runs (175 atoms): 111 to 239 s each on 16 vCPUs (AMD EPYC, Intel Xeon).", "r²SCAN single point, with a search for lower electronic states, in the DFT code (176 atoms): 13 s on one H200.", "PBEsol single point, with a search for lower electronic states, in the DFT code (176 atoms): 12 s on one H200.", "RPBE single point, with a search for lower electronic states, in the DFT code (176 atoms): 12 s on one H200.", "r²SCAN single point, with a search for lower electronic states, in the DFT code, 7 runs (107 to 108 atoms): 76 to 95 s each on 8 vCPUs (AMD EPYC).", "PBEsol single point, with a search for lower electronic states, in the DFT code, 5 runs (107 to 108 atoms): 37 to 47 s each on 8 vCPUs (AMD EPYC).", "RPBE single point, with a search for lower electronic states, in the DFT code, 5 runs (107 to 108 atoms): 39 to 50 s each on 8 vCPUs (AMD EPYC)."]}